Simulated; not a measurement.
{"series": "Adsorption of light diatomic gases on bare α-Al₂O₃(0001)", "what_changes": "the molecule", "about": "These values are gathered from the members' own records, and the series may have further members that aren't given here. A pair of members is compared in the methods that have both. The methods disagree on it if two put it in opposite orders, each by more than any stated margin, and it's otherwise too close to tell if one is within that margin. Signs are counted likewise. A percentage is null where the mean size is within the margin. Agreement between methods doesn't show that they're right.", "quantities": [{"quantity": "adsorption energy, in eV", "methods_and_checks": ["Plane-wave PAW DFT, with one adsorbate in a periodic slab's cell. A learned potential proposed the poses, r²SCAN+rVV10 relaxed the best, and the other functionals took its lowest structure, which they relaxed again on metals and left as it was elsewhere, so another form may be lower in them. Each value is for the lowest structure found in which the adsorbate stays whole, counted from the clean slab and the free adsorbate, and is negative for binding. A member that reacted in every start, or in effect in its lowest structure, is missing. Reactions weren't searched for and no barrier was calculated, so a member with no remark on a lower product may be only metastable too. Members can also differ in their cell, as each one's coverage shows, and unlike surfaces in their slab's thickness and in how fully they're ended."], "members": [{"member": "H2", "note": "0.7 per nm²; H partly bonded to the surface's Al at 2.10 Å", "r²SCAN+rVV10": -0.23, "rev-vdW-DF2": -0.18, "RPBE-D3": -0.16, "HSE06-D3": -0.24, "ωB97M-V": -0.21}, {"member": "N2", "note": "0.7 per nm²; N bonded to the surface's Al at 2.12 Å", "r²SCAN+rVV10": -0.49, "rev-vdW-DF2": -0.42, "RPBE-D3": -0.36, "HSE06-D3": -0.47, "ωB97M-V": -0.43}, {"member": "CO", "note": "0.7 per nm²; C bonded to the surface's Al at 2.15 Å", "r²SCAN+rVV10": -0.75, "rev-vdW-DF2": -0.68, "RPBE-D3": -0.63, "HSE06-D3": -0.73, "ωB97M-V": -0.63}, {"member": "NO", "note": "0.7 per nm²; N bonded to the surface's Al at 2.08 Å; its class is unchecked against measurements", "r²SCAN+rVV10": -0.66, "rev-vdW-DF2": -0.62, "RPBE-D3": -0.55, "HSE06-D3": -0.52, "ωB97M-V": -0.45}, {"member": "O2", "note": "0.7 per nm²; O bonded to the surface's Al at 2.15 Å; its class is unchecked against measurements", "r²SCAN+rVV10": -0.32, "rev-vdW-DF2": -0.27, "RPBE-D3": -0.19, "HSE06-D3": -0.23, "ωB97M-V": -0.26}], "agreement": {"margin": 0.05, "all methods": {"on_each_member's_sign": {"agree": 5, "disagree": 0}, "on_each_pair's_order": {"agree": 8, "disagree": 0, "too_close_to_tell": 2}}, "rev-vdW-DF2 against r²SCAN+rVV10": {"on_each_member's_sign": {"agree": 5, "disagree": 0}, "on_each_pair's_order": {"agree": 10, "disagree": 0}, "mean_difference": 0.056, "mean_absolute_difference_as_percent_of_the_mean_size": 11.4, "mean_absolute_difference_in_changes_between_members_as_percent_of_their_mean_size": 5.8}, "RPBE-D3 against r²SCAN+rVV10": {"on_each_member's_sign": {"agree": 5, "disagree": 0}, "on_each_pair's_order": {"agree": 9, "disagree": 0, "too_close_to_tell": 1}, "mean_difference": 0.112, "mean_absolute_difference_as_percent_of_the_mean_size": 22.9, "mean_absolute_difference_in_changes_between_members_as_percent_of_their_mean_size": 10.1}, "HSE06-D3 against r²SCAN+rVV10": {"on_each_member's_sign": {"agree": 5, "disagree": 0}, "on_each_pair's_order": {"agree": 8, "disagree": 0, "too_close_to_tell": 2}, "mean_difference": 0.052, "mean_absolute_difference_as_percent_of_the_mean_size": 11.4, "mean_absolute_difference_in_changes_between_members_as_percent_of_their_mean_size": 26.8}, "ωB97M-V against r²SCAN+rVV10": {"on_each_member's_sign": {"agree": 5, "disagree": 0}, "on_each_pair's_order": {"agree": 8, "disagree": 0, "too_close_to_tell": 2}, "mean_difference": 0.094, "mean_absolute_difference_as_percent_of_the_mean_size": 19.2, "mean_absolute_difference_in_changes_between_members_as_percent_of_their_mean_size": 31.9}}}]}